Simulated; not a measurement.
{"material": "P6₃/mmc PtSb(10-10) on R-3c AlF₃(11-20)", "family": "metals on semiconductors and insulators", "design": {"substrate": "AlF3", "film": "PtSb", "fit": 1}, "method": "One abrupt interface between two stoichiometric slabs in vacuum, at 0 K, with the film strained to the substrate. Indices are on the axes of each space group's standard setting. Each crystal was relaxed beforehand in r²SCAN+rVV10 in VASP. The learned potential PET-MAD ranked its faces and endings, and with D3 chose the arrangement, and but for magnetic metals and some other magnets set the film's thinning and inner displacements and each slab's far face, which DFT holds as they are. r²SCAN+rVV10 in our DFT code (PAW, 480 eV, dipole correction) relaxed up to 6 Å on each side of the interface, and the same atoms of each slab alone, for up to three pairs of endings. The values are those of the pair with the highest work of separation less the cost of its two cuts, which is the potential's less what the bare slabs gain in DFT. Band edges are those of the unstrained bulk crystals in HSE06, plus any spin–orbit shift from r²SCAN in VASP, lined up by the atoms' potentials in each slab's middle, and followed to the interface along any field there.", "check_against_measurements": {"summary": "The barriers were compared with published measurements on 249 pairs, whatever face was measured and with a pair's two barriers related by its measured gap, and were 0.45 eV off for electrons and 0.53 for holes (root mean square), with the largest misses on wide gaps. Their differences between two substrates under one metal beat predicting none, though for electrons only narrowly without the gaps of over 5 eV, but those between two metals on one substrate didn't: they were 0.44 eV off against 0.38, though 70% of those measured at 0.2 eV or more had the right sign. The works were compared with those of 62 pairs, mostly from liquid drops on ceramics or glass and then raised by 28% (the median by which the solid metals' calculated surface energies exceed their liquids' measured surface tensions), and were 0.76 J/m² too high on average, most of all on nitrides, SiC and diamond, and their differences were worse than predicting none (1.04 against 0.54 J/m²). The dipole is unchecked. Where two metals' barriers were calculated to differ by 0.65 eV or more, the measured difference was typically a third of that, so a ranking of metals is the calculation's, and may not hold in real contacts. The 25 electron barriers that were calculated at 0.6 eV or less, with 1.5 eV or more for holes, were 0.5 eV too low on average. About a fifth of the library was added after this comparison: most of its magnets, ordered alloys and semimetals, every crystal of over 24 atoms, and those with Pr, Nd or a noble gas. Eleven electron barriers with those metals, seven of them Cr's, were then 0.77 eV off, or 0.43 without Cr on BN, which was 2.2 eV too low. Three more were stopped unfinished.", "properties": {"electron barrier": {"bar": "missed, with an error in a change of substrate of 0.63 eV, against a bar of 0.40 and 1.31 for predicting no change", "least_change_taken_as_resolved": "0.65 eV"}, "hole barrier": {"bar": "missed, with an error in a change of substrate of 0.80 eV, against a bar of 0.40 and 1.71 for predicting no change", "least_change_taken_as_resolved": "0.8 eV"}}, "failed": {"a barrier's change between two metals on one substrate": "an error of 0.44 eV, against a bar of 0.40 and 0.38 for predicting no change", "work of separation": "an error in a change of 1.04 J/m², against a bar of 0.45 and 0.54 for predicting no change"}}, "known_limit": "Against measurements of liquid metals on crystals with a gap, this method's works of separation did worse than predicting no change. They are those of ideal, clean faces, and can be many times the measured ones, above all on diamond, SiC and nitrides. Our DFT code often warns that a k-mesh, which is shifted off Γ, lacks the crystal's symmetry. For 107 bulk crystals with that warning, the HSE06 gaps were within 0.1 eV of VASP's. Its effect on the slabs is untested.", "warnings": ["Nothing tests how far the two crystals would react in time, or whether this interface could be grown. Other faces, endings or oxygen contents can give very different values."], "caution": "Some of these results are doubtful; see the notes after them.", "substrate": {"formula": "AlF3", "space_group": "R-3c", "lattice_lengths_A": [4.795, 4.795, 12.48], "face": "(11-20)", "cells_in_the_ending": 1, "outer_planes_before_relaxing": "F₂, F at 0.5 Å, Al₂ at 1.0 Å, F at 1.4 Å", "on_the_relaxed_bare_face": "each element's outermost atom lies at a depth of 0.0 Å for F and 1.4 Å for Al", "hse06_gap_eV": 10.75, "r2scan_rvv10_gap_without_spin_orbit_coupling_eV": 9.22, "spin_orbit_coupling_included": false, "bare_ionisation_energy_eV": 13.93, "bare_electron_affinity_eV": 3.18}, "film": {"formula": "PtSb", "space_group": "P6_3/mmc", "lattice_lengths_A": [4.16, 4.16, 5.52], "face": "(10-10)", "cells_in_the_ending": 1, "outer_planes_before_relaxing": "Sb, Pt₂ at 1.2 Å, Sb at 2.4 Å", "on_the_relaxed_bare_face": "each element's outermost atom lies at a depth of 0.0 Å for Sb and 1.2 Å for Pt", "note": "The lattice lengths are the unstrained crystal's, and the bare levels the strained film's.", "bare_work_function_eV": 4.63}, "fit": "3 cells of PtSb(10-10) on 2 of AlF₃(11-20), with [1-213] along [2-201], in 69.1 Å² and 176 atoms; the film is strained by +0.3% and +0.0% in the plane and −0.1% along its normal", "values": {"electron_barrier_eV": 2.9, "hole_barrier_eV": 7.84, "work_of_separation_J_per_m2": 0.27, "shortest_distance_across_A": 3.02, "interface_dipole_eV": -1.45}, "standard_errors": {}, "definitions": {"electron_barrier_eV": "The substrate's conduction edge less the Fermi level.", "hole_barrier_eV": "The Fermi level less the substrate's valence edge.", "work_of_separation_J_per_m2": "The energy to part the interface into two relaxed slabs, with the film still strained.", "shortest_distance_across_A": "The shortest distance between an atom of the substrate and one of the film.", "interface_dipole_eV": "How far joining raises the film's levels against the substrate's, from where a common vacuum level puts them."}, "search": ["the learned potential PET-MAD, with D3's dispersion, relaxed 32 placings, and has a work of separation of 0.38 J/m² for this one", "AlF₃ ends, before relaxing and in one cell of its face, in F₂, F at 0.5 Å, Al₂ at 1.0 Å, F at 1.4 Å", "PtSb ends, before relaxing and in one cell of its face, in Sb, Pt₂ at 1.2 Å, Sb at 2.4 Å"], "other_endings": [], "bonding": "shortest distance across 3.02 Å (Sb–F, the film's atom first); contacts within 1.17 times their covalent radii and 0.7 Å of both atoms' shortest: none", "structure": {"cell_A": [[0.395, 6.914, 0.0], [-9.994, 0.0, 0.0], [0.0, 0.0, 48.0]], "symbols": "F F F Al Al F F F F F F Al Al F F F F F F Al Al F F F F F F Al Al F F F F F F Al Al F F F F F F Al Al F F F F F F Al Al F F F F F F Al Al F F F F F F Al Al F F F F F F Al Al F F F F F F Al Al F F F F F F Al Al F F F F F F Al Al F F F F F F Al Al F F F F F F Al Al F F F F F F Al Al F F F Sb Pt Pt Sb Sb Pt Pt Sb Sb Pt Pt Sb Sb Pt Pt Sb Sb Pt Pt Sb Sb Pt Pt Sb Sb Pt Pt Sb Sb Pt Pt Sb Sb Pt Pt Sb Sb Pt Pt Sb Sb Pt Pt Sb Sb Pt Pt Sb", "substrate_atoms": 128, "positions_from_the_learned_potential_A": [[-1.77, 2.94, 6.96], [-3.38, 0.5, 7.14], [-2.17, 5.19, 8.0], [-2.55, 0.02, 8.47], [-2.27, 3.44, 8.44], [-2.35, 1.73, 9.08], [-3.82, 3.76, 9.26], [-0.57, 6.61, 9.26], [-3.14, 6.53, 9.88], [-1.23, 3.81, 9.82], [-9.88, 1.72, 10.32], [-9.77, 3.45, 10.78], [-0.02, 0.0, 10.79], [0.29, 5.18, 11.25], [-1.51, 0.34, 11.72], [-3.29, 3.12, 11.72], [-0.81, 3.11, 12.23], [-4.01, 0.34, 12.25], [-2.2, 5.19, 12.71], [-2.5, 0.0, 13.19], [-2.3, 3.46, 13.19], [-2.4, 1.73, 13.67], [-3.78, 3.81, 14.15], [-0.62, 6.56, 14.15], [-3.12, 6.56, 14.63], [-1.28, 3.81, 14.63], [0.1, 1.73, 15.1], [0.2, 3.46, 15.59], [-0.0, 0.0, 15.59], [0.3, 5.19, 16.07], [-1.48, 0.35, 16.54], [-3.32, 3.11, 16.54], [-0.82, 3.11, 17.03], [-3.98, 0.35, 17.03], [-2.2, 5.19, 17.5], [-2.5, 0.0, 17.98], [-2.3, 3.46, 17.98], [-2.4, 1.73, 18.47], [-3.78, 3.81, 18.94], [-0.62, 6.56, 18.94], [-3.12, 6.56, 19.43], [-1.28, 3.81, 19.43], [0.1, 1.73, 19.9], [0.2, 3.46, 20.38], [-0.0, 0.0, 20.38], [0.29, 5.19, 20.89], [-1.51, 0.39, 21.29], [-3.29, 3.07, 21.29], [-0.79, 3.11, 21.86], [-4.01, 0.35, 21.86], [-2.2, 5.19, 22.25], [-2.49, 0.01, 22.72], [-2.31, 3.45, 22.72], [-2.4, 1.73, 23.26], [-3.82, 3.83, 23.61], [-0.58, 6.55, 23.61], [-3.02, 6.53, 24.26], [-1.39, 3.84, 24.25], [-9.85, 1.78, 24.63], [-4.67, 3.4, 25.1], [-4.49, 6.85, 25.13], [-4.69, 5.12, 25.62], [-1.43, 0.44, 26.1], [-3.37, 3.01, 26.1], [-6.76, 2.94, 6.96], [-8.38, 0.5, 7.14], [-7.17, 5.19, 8.0], [-7.54, 0.02, 8.47], [-7.26, 3.44, 8.44], [-7.35, 1.73, 9.08], [-8.81, 3.76, 9.26], [-5.57, 6.61, 9.26], [-8.14, 6.53, 9.88], [-6.23, 3.81, 9.82], [-4.88, 1.72, 10.32], [-4.78, 3.45, 10.78], [-5.02, 0.0, 10.79], [-4.71, 5.18, 11.25], [-6.51, 0.34, 11.72], [-8.29, 3.12, 11.72], [-5.8, 3.11, 12.23], [-9.0, 0.34, 12.25], [-7.2, 5.19, 12.71], [-7.5, 0.0, 13.19], [-7.3, 3.46, 13.19], [-7.4, 1.73, 13.67], [-8.78, 3.81, 14.15], [-5.62, 6.56, 14.15], [-8.12, 6.56, 14.63], [-6.28, 3.81, 14.63], [-4.9, 1.73, 15.1], [-4.8, 3.46, 15.59], [-5.0, 0.0, 15.59], [-4.7, 5.19, 16.07], [-6.48, 0.35, 16.54], [-8.31, 3.11, 16.54], [-5.82, 3.11, 17.03], [-8.98, 0.35, 17.03], [-7.2, 5.19, 17.5], [-7.5, 0.0, 17.98], [-7.3, 3.46, 17.98], [-7.4, 1.73, 18.47], [-8.78, 3.81, 18.94], [-5.62, 6.56, 18.94], [-8.12, 6.56, 19.43], [-6.28, 3.81, 19.43], [-4.9, 1.73, 19.9], [-4.8, 3.46, 20.38], [-5.0, 0.0, 20.38], [-4.69, 5.18, 20.9], [-6.48, 0.33, 21.39], [-8.32, 3.13, 21.4], [-5.8, 3.12, 21.86], [-8.99, 0.34, 21.86], [-7.2, 5.18, 22.41], [-7.52, 0.01, 22.82], [-7.27, 3.45, 22.82], [-7.39, 1.73, 23.3], [-8.71, 3.81, 23.87], [-5.68, 6.55, 23.87], [-8.11, 6.65, 24.35], [-6.28, 3.72, 24.35], [-4.94, 1.68, 24.62], [0.08, 3.52, 25.13], [-0.12, 0.06, 25.1], [-9.69, 5.25, 25.62], [-4.93, 0.38, 26.74], [0.07, 3.09, 26.75], [-5.47, 6.34, 41.04], [-6.44, 4.05, 39.83], [-7.97, 6.33, 39.83], [-0.47, 6.34, 38.79], [-7.21, 5.19, 37.5], [-8.17, 2.89, 36.35], [0.29, 5.2, 36.34], [-9.14, 0.59, 35.16], [-5.48, 6.35, 33.96], [-6.44, 4.05, 32.77], [-7.97, 6.35, 32.77], [-0.48, 6.35, 31.64], [-7.21, 5.19, 30.32], [-4.7, 5.18, 29.33], [-6.63, 0.6, 29.31], [-9.11, 0.55, 28.14], [-8.93, 4.04, 41.04], [0.09, 1.74, 39.83], [-1.43, 4.03, 39.83], [-3.94, 4.04, 38.79], [-0.68, 2.89, 37.5], [-1.64, 0.58, 36.35], [-3.18, 2.89, 36.34], [-2.21, 5.19, 35.16], [-8.94, 4.04, 33.96], [0.09, 1.74, 32.77], [-1.44, 4.04, 32.77], [-3.94, 4.04, 31.64], [-0.69, 2.9, 30.34], [-8.17, 2.87, 29.31], [0.28, 5.21, 29.32], [-2.21, 5.19, 28.16], [-2.4, 1.73, 41.04], [-2.98, 6.35, 39.83], [-4.9, 1.72, 39.83], [-7.4, 1.73, 38.79], [-4.14, 0.58, 37.5], [-4.71, 5.19, 36.35], [-6.64, 0.59, 36.34], [-5.67, 2.89, 35.16], [-2.41, 1.74, 33.96], [-2.98, 6.35, 32.78], [-4.9, 1.73, 32.77], [-7.4, 1.74, 31.63], [-4.12, 0.57, 30.34], [-1.62, 0.58, 29.32], [-3.19, 2.88, 29.32], [-5.69, 2.92, 28.14]], "relaxed_positions_A": [[-1.77, 2.94, 6.96], [-3.38, 0.5, 7.14], [-2.17, 5.19, 8.0], [-2.55, 0.02, 8.47], [-2.27, 3.44, 8.44], [-2.35, 1.73, 9.08], [-3.82, 3.76, 9.26], [-0.57, 6.61, 9.26], [-3.14, 6.53, 9.88], [-1.23, 3.81, 9.82], [-9.88, 1.72, 10.32], [-9.77, 3.45, 10.78], [-0.02, 0.0, 10.79], [0.29, 5.18, 11.25], [-1.51, 0.34, 11.72], [-3.29, 3.12, 11.72], [-0.81, 3.11, 12.23], [-4.01, 0.34, 12.25], [-2.2, 5.19, 12.71], [-2.5, 0.0, 13.19], [-2.3, 3.46, 13.19], [-2.4, 1.73, 13.67], [-3.78, 3.81, 14.15], [-0.62, 6.56, 14.15], [-3.12, 6.56, 14.63], [-1.28, 3.81, 14.63], [0.1, 1.73, 15.1], [0.2, 3.46, 15.59], [0.0, 0.0, 15.59], [0.3, 5.19, 16.07], [-1.48, 0.35, 16.54], [-3.32, 3.11, 16.54], [-0.82, 3.11, 17.03], [-3.98, 0.35, 17.03], [-2.2, 5.19, 17.5], [-2.5, 0.0, 17.98], [-2.3, 3.46, 17.98], [-2.4, 1.73, 18.47], [-3.78, 3.81, 18.94], [-0.62, 6.56, 18.94], [-3.12, 6.56, 19.43], [-1.28, 3.81, 19.43], [0.1, 1.73, 19.9], [0.2, 3.46, 20.38], [0.0, 0.0, 20.38], [0.29, 5.19, 20.87], [-1.51, 0.38, 21.27], [-3.29, 3.07, 21.27], [-0.8, 3.11, 21.83], [-4.0, 0.35, 21.83], [-2.2, 5.18, 22.22], [-2.48, 0.0, 22.73], [-2.32, 3.45, 22.73], [-2.4, 1.73, 23.23], [-3.83, 3.82, 23.58], [-0.57, 6.55, 23.58], [-3.04, 6.52, 24.2], [-1.37, 3.86, 24.2], [-9.86, 1.78, 24.62], [-4.65, 3.39, 25.11], [-4.47, 6.86, 25.15], [-4.69, 5.12, 25.6], [-1.52, 0.44, 26.0], [-3.28, 3.02, 26.01], [-6.76, 2.94, 6.96], [-8.38, 0.5, 7.14], [-7.17, 5.19, 8.0], [-7.54, 0.02, 8.47], [-7.26, 3.44, 8.44], [-7.35, 1.73, 9.08], [-8.81, 3.76, 9.26], [-5.57, 6.61, 9.26], [-8.14, 6.53, 9.88], [-6.23, 3.81, 9.82], [-4.88, 1.72, 10.32], [-4.78, 3.45, 10.78], [-5.02, 0.0, 10.79], [-4.71, 5.18, 11.25], [-6.51, 0.34, 11.72], [-8.29, 3.12, 11.72], [-5.8, 3.11, 12.23], [-9.0, 0.34, 12.25], [-7.2, 5.19, 12.71], [-7.5, 0.0, 13.19], [-7.3, 3.46, 13.19], [-7.4, 1.73, 13.67], [-8.78, 3.81, 14.15], [-5.62, 6.56, 14.15], [-8.12, 6.56, 14.63], [-6.28, 3.81, 14.63], [-4.9, 1.73, 15.1], [-4.8, 3.46, 15.59], [-5.0, 0.0, 15.59], [-4.7, 5.19, 16.07], [-6.48, 0.35, 16.54], [-8.31, 3.11, 16.54], [-5.82, 3.11, 17.03], [-8.98, 0.35, 17.03], [-7.2, 5.19, 17.5], [-7.5, 0.0, 17.98], [-7.3, 3.46, 17.98], [-7.4, 1.73, 18.47], [-8.78, 3.81, 18.94], [-5.62, 6.56, 18.94], [-8.12, 6.56, 19.43], [-6.28, 3.81, 19.43], [-4.9, 1.73, 19.9], [-4.8, 3.46, 20.38], [-5.0, 0.0, 20.38], [-4.69, 5.18, 20.87], [-6.47, 0.31, 21.39], [-8.32, 3.15, 21.39], [-5.82, 3.12, 21.84], [-8.98, 0.34, 21.84], [-7.2, 5.18, 22.41], [-7.52, 0.01, 22.84], [-7.27, 3.45, 22.85], [-7.39, 1.73, 23.27], [-8.71, 3.8, 23.89], [-5.69, 6.58, 23.88], [-8.14, 6.66, 24.33], [-6.26, 3.7, 24.33], [-4.94, 1.67, 24.61], [0.06, 3.52, 25.15], [-0.15, 0.06, 25.11], [-9.7, 5.25, 25.59], [-4.81, 0.39, 26.74], [-0.02, 3.08, 26.74], [-5.47, 6.34, 41.04], [-6.44, 4.04, 39.83], [-7.96, 6.33, 39.83], [-0.47, 6.34, 38.79], [-7.2, 5.19, 37.5], [-8.17, 2.88, 36.35], [0.29, 5.19, 36.34], [-9.13, 0.58, 35.16], [-5.47, 6.34, 33.96], [-6.44, 4.05, 32.8], [-7.97, 6.34, 32.8], [-0.48, 6.35, 31.64], [-7.2, 5.19, 30.34], [-4.72, 5.17, 29.34], [-6.63, 0.6, 29.32], [-9.1, 0.54, 28.12], [-8.93, 4.03, 41.04], [0.09, 1.74, 39.83], [-1.43, 4.02, 39.83], [-3.94, 4.03, 38.79], [-0.67, 2.88, 37.5], [-1.63, 0.58, 36.35], [-3.17, 2.89, 36.34], [-2.21, 5.19, 35.16], [-8.94, 4.04, 33.96], [0.09, 1.74, 32.8], [-1.44, 4.03, 32.81], [-3.93, 4.04, 31.64], [-0.68, 2.9, 30.33], [-8.17, 2.87, 29.32], [0.3, 5.21, 29.34], [-2.21, 5.19, 28.15], [-2.4, 1.73, 41.04], [-2.98, 6.35, 39.83], [-4.89, 1.72, 39.83], [-7.4, 1.73, 38.79], [-4.14, 0.58, 37.5], [-4.7, 5.19, 36.35], [-6.64, 0.58, 36.34], [-5.67, 2.89, 35.16], [-2.41, 1.73, 33.96], [-2.97, 6.35, 32.81], [-4.9, 1.73, 32.79], [-7.4, 1.73, 31.63], [-4.13, 0.56, 30.34], [-1.63, 0.57, 29.34], [-3.18, 2.9, 29.34], [-5.7, 2.93, 28.12]], "largest_force_eV_per_A": 0.07}, "notes_on_the_results": {"warnings": ["The joined cell has rearranged, moving an atom of F in AlF₃ by 1.8 Å, and another search could end elsewhere."]}, "run_times": ["structure search with the learned potential PET-MAD and D3 (176 atoms): 876 s on 16 vCPUs (AMD EPYC).", "r²SCAN+rVV10 potentials and edges of a bulk crystal in our DFT code (8 atoms): 9 s on 16 vCPUs (AMD EPYC).", "HSE06 band edges of a bulk crystal in our DFT code (8 atoms): 10 s on 16 vCPUs (Intel Xeon).", "r²SCAN+rVV10 relaxation of a slab in our DFT code, 3 runs (48 to 176 atoms): 39 to 467 s each on 16 vCPUs (AMD EPYC, Intel Xeon).", "r²SCAN+rVV10 single point of a slab in our DFT code (176 atoms): 213 s on 60 vCPUs (Intel Xeon).", "r²SCAN+rVV10 single point of a slab in our DFT code, 2 runs (48 to 128 atoms): 134 to 299 s each on 16 vCPUs (Intel Xeon)."]}